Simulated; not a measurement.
{"formula": "Rh4InSb3", "space_group": "Pm", "property": "plasma frequency and Fermi velocity", "method": {"name": "r²SCAN", "program": "The DFT code and BoltzTraP2 26.3.1", "known_error": "In our tests on 28 metals, its plasma frequencies missed the measured ones by 13% in the median and were mostly too high, most of all in the magnets Fe and FeSn, at 1.7 and 2.6 times the measured."}, "notes": ["BoltzTraP2 interpolated the bands from 364 irreducible k-points. The sums over the Fermi surface are at 300 K, without spin–orbit coupling. The plasma frequency is Drude's, unscreened. All electrons are taken to have one mean free path λ, which isn't calculated. Correlations that make electrons heavier are left out."], "values": {"plasma_frequency_eV": 3.4, "rms_fermi_velocity_1e5_m_per_s": 6.71, "resistivity_times_mean_free_path_1e-16_ohm_m2": 29.5, "lowest_plasma_frequency_eV": 2.46, "highest_plasma_frequency_eV": 4.58, "resistivity_times_mean_free_path_along_best_axis_1e-16_ohm_m2": 16.3, "resistivity_times_mean_free_path_along_worst_axis_1e-16_ohm_m2": 61.2}, "structure": {"cell": {"a": 5.845, "b": 3.881, "c": 6.56, "beta": 89.99}, "sites": [["Rh", "1a", 0, 0, 0], ["Rh", "1a", 0.4918, 0, 0.0874], ["Rh", "1b", 0.0152, 0.5, 0.6035], ["Rh", "1b", 0.5023, 0.5, 0.5129], ["In", "1a", 0.7996, 0, 0.3891], ["Sb", "1a", 0.3013, 0, 0.7109], ["Sb", "1b", 0.1943, 0.5, 0.2215], ["Sb", "1b", 0.7054, 0.5, 0.8876]], "relaxed_in": "r²SCAN", "starting_structure": "a guess, made by putting other elements into another crystal's structure, and relaxing or resizing it with learned potentials"}, "ground_state": {"method": "r²SCAN", "program": "dft", "energy_above_hull_meV_per_atom": 0, "magnetic_order": "none"}, "notes_on_the_results": {"notes": ["The plasma frequency is 4.58 eV along b, 2.76 at 10° from the normal to the ab plane and 2.46 at 10° from a, with a root mean square of 3.40. On their own k-mesh, these sums have 0.18 states per eV and atom at the Fermi level.", "The resistivity times λ is 16.3 × 10⁻¹⁶ Ω m² along b, 41.7 at 5° from the normal to the ab plane and 61.2 at 5° from a, with a harmonic mean of 29.5."]}, "run_times": {"this_property": ["r²SCAN single point with band energies, 3 runs (8 atoms, 288 k-points): from 14 s (bands at 140 k-points) to 27 s (bands at 320 k-points) on 16 vCPUs (AMD EPYC), summing to 56 s.", "BoltzTraP2, band interpolation and Boltzmann transport, 2 runs (8 atoms, 5 bands): 4 s (140 irreducible k-points) and 6 s (364 irreducible k-points) on 4 vCPUs (AMD EPYC).", "Together these used 16 vCPU-minutes."]}}